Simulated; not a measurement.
{"material": "Im-3m W(110) on F-43m AlP(110)", "family": "metals on semiconductors and insulators", "design": {"substrate": "AlP", "film": "W", "fit": 1}, "method": "One abrupt interface between two stoichiometric slabs in vacuum, at 0 K, with the film strained to the substrate. Indices are on the axes of each space group's standard setting. Each crystal was relaxed beforehand in r²SCAN+rVV10 in VASP. The learned potential PET-MAD ranked its faces and endings, and with D3 chose the arrangement, and but for magnetic metals and some other magnets set the film's thinning and inner displacements and each slab's far face, which DFT holds as they are. r²SCAN+rVV10 in our DFT code (PAW, 480 eV, dipole correction) relaxed up to 6 Å on each side of the interface, and the same atoms of each slab alone, for up to three pairs of endings. The values are those of the pair with the highest work of separation less the cost of its two cuts, which is the potential's less what the bare slabs gain in DFT. Band edges are those of the unstrained bulk crystals in HSE06, plus any spin–orbit shift from r²SCAN in VASP, lined up by the atoms' potentials in each slab's middle, and followed to the interface along any field there.", "check_against_measurements": {"summary": "The barriers were compared with published measurements on 249 pairs, whatever face was measured and with a pair's two barriers related by its measured gap, and were 0.45 eV off for electrons and 0.53 for holes (root mean square), with the largest misses on wide gaps. Their differences between two substrates under one metal beat predicting none, though for electrons only narrowly without the gaps of over 5 eV, but those between two metals on one substrate didn't: they were 0.44 eV off against 0.38, though 70% of those measured at 0.2 eV or more had the right sign. The works were compared with those of 62 pairs, mostly from liquid drops on ceramics or glass and then raised by 28% (the median by which the solid metals' calculated surface energies exceed their liquids' measured surface tensions), and were 0.76 J/m² too high on average, most of all on nitrides, SiC and diamond, and their differences were worse than predicting none (1.04 against 0.54 J/m²). The dipole is unchecked. Where two metals' barriers were calculated to differ by 0.65 eV or more, the measured difference was typically a third of that, so a ranking of metals is the calculation's, and may not hold in real contacts. The 25 electron barriers that were calculated at 0.6 eV or less, with 1.5 eV or more for holes, were 0.5 eV too low on average. About a fifth of the library was added after this comparison: most of its magnets, ordered alloys and semimetals, every crystal of over 24 atoms, and those with Pr, Nd or a noble gas. Eleven electron barriers with those metals, seven of them Cr's, were then 0.77 eV off, or 0.43 without Cr on BN, which was 2.2 eV too low. Three more were stopped unfinished.", "properties": {"electron barrier": {"bar": "missed, with an error in a change of substrate of 0.63 eV, against a bar of 0.40 and 1.31 for predicting no change", "least_change_taken_as_resolved": "0.65 eV"}, "hole barrier": {"bar": "missed, with an error in a change of substrate of 0.80 eV, against a bar of 0.40 and 1.71 for predicting no change", "least_change_taken_as_resolved": "0.8 eV"}}, "failed": {"a barrier's change between two metals on one substrate": "an error of 0.44 eV, against a bar of 0.40 and 0.38 for predicting no change", "work of separation": "an error in a change of 1.04 J/m², against a bar of 0.45 and 0.54 for predicting no change"}}, "warnings": ["Nothing tests how far the two crystals would react in time, or whether this interface could be grown. Other faces, endings or oxygen contents can give very different values."], "caution": "Some of these results are doubtful; see the notes after them.", "substrate": {"formula": "AlP", "space_group": "F-43m", "lattice_lengths_A": [5.464, 5.464, 5.464], "face": "(110)", "cells_in_the_ending": 1, "outer_planes_before_relaxing": "AlP, AlP at 1.9 Å", "on_the_relaxed_bare_face": "each element's outermost atom lies at a depth of 0.0 Å for P and 0.6 Å for Al", "hse06_gap_eV": 2.27, "r2scan_rvv10_gap_without_spin_orbit_coupling_eV": 1.86, "spin_orbit_coupling_included": false, "bare_ionisation_energy_eV": 6.29, "bare_electron_affinity_eV": 4.02}, "film": {"formula": "W", "space_group": "Im-3m", "lattice_lengths_A": [3.159, 3.159, 3.159], "face": "(110)", "cells_in_the_ending": 1, "outer_planes_before_relaxing": "W, W at 2.2 Å", "note": "The lattice lengths are the unstrained crystal's, and the bare levels the strained film's.", "bare_work_function_eV": 4.99}, "fit": "6 cells of W(110) on 2 of AlP(110), with [1-1-1] along [001], in 42.2 Å² and 76 atoms; the film is strained by −0.1% and −0.1% in the plane and +0.2% along its normal", "values": {"electron_barrier_eV": 0.4, "hole_barrier_eV": 1.87, "work_of_separation_J_per_m2": 2.98, "shortest_distance_across_A": 2.44, "interface_dipole_eV": 0.57}, "standard_errors": {}, "definitions": {"electron_barrier_eV": "The substrate's conduction edge less the Fermi level.", "hole_barrier_eV": "The Fermi level less the substrate's valence edge.", "work_of_separation_J_per_m2": "The energy to part the interface into two relaxed slabs, with the film still strained.", "shortest_distance_across_A": "The shortest distance between an atom of the substrate and one of the film.", "interface_dipole_eV": "How far joining raises the film's levels against the substrate's, from where a common vacuum level puts them."}, "search": ["the learned potential PET-MAD, with D3's dispersion, relaxed 32 placings, and has a work of separation of 2.97 J/m² for this one", "AlP ends, before relaxing and in one cell of its face, in AlP, AlP at 1.9 Å"], "other_endings": [], "bonding": "shortest distance across 2.44 Å (W–P, the film's atom first); contacts within 1.17 times their covalent radii and 0.7 Å of both atoms' shortest: W–P 14.2 per nm² at 2.44–2.53 Å, W–Al 19.0 per nm² at 2.51–2.97 Å", "structure": {"cell_A": [[0.0, 5.464, 0.0], [-7.727, 0.0, 0.0], [0.0, 0.0, 44.8]], "symbols": "Al P Al P Al P Al P Al P Al P Al P Al P Al P Al P Al P Al P Al P Al P Al P Al P Al P Al P Al P Al P W W W W W W W W W W W W W W W W W W W W W W W W W W W W W W W W W W W W", "substrate_atoms": 40, "positions_from_the_learned_potential_A": [[-1.94, 2.33, 7.64], [-3.87, 1.22, 7.03], [-3.86, 0.0, 9.05], [-1.93, 4.1, 9.15], [-1.93, 2.72, 11.08], [-3.86, 1.34, 11.04], [-3.86, 0.0, 12.99], [-1.93, 4.1, 12.99], [-1.93, 2.73, 14.92], [-3.86, 1.37, 14.92], [-3.86, 0.0, 16.85], [-1.93, 4.1, 16.85], [-1.93, 2.73, 18.79], [-3.86, 1.37, 18.79], [-3.89, 5.43, 20.67], [-1.92, 4.14, 20.7], [-1.87, 2.69, 22.52], [-3.88, 1.46, 22.49], [-3.79, 0.79, 24.69], [-1.56, 3.4, 24.76], [-5.8, 2.33, 7.64], [-0.0, 1.22, 7.03], [-0.0, 0.0, 9.05], [-5.8, 4.1, 9.15], [-5.79, 2.72, 11.08], [-7.73, 1.34, 11.04], [0.0, 0.0, 12.99], [-5.8, 4.1, 12.99], [-5.8, 2.73, 14.92], [0.0, 1.37, 14.92], [0.0, 0.0, 16.85], [-5.8, 4.1, 16.85], [-5.8, 2.73, 18.79], [0.0, 1.37, 18.79], [-7.7, 0.01, 20.7], [-5.82, 4.07, 20.74], [-5.82, 2.8, 22.75], [-7.71, 1.28, 22.69], [-0.91, 0.29, 24.66], [-5.73, 4.04, 24.79], [-3.65, 0.99, 37.77], [-2.37, 1.9, 35.62], [-3.66, 0.99, 33.39], [-2.37, 1.9, 31.14], [-3.65, 0.99, 28.94], [-2.33, 1.94, 26.62], [-6.23, 1.9, 37.77], [-4.95, 2.81, 35.62], [-6.24, 1.9, 33.39], [-4.95, 2.81, 31.16], [-6.23, 1.92, 28.94], [-4.94, 2.71, 26.67], [-1.08, 2.81, 37.77], [-7.52, 3.72, 35.62], [-1.09, 2.81, 33.39], [-7.53, 3.73, 31.15], [-1.09, 2.83, 28.91], [-7.51, 3.78, 26.52], [-3.65, 3.72, 37.77], [-2.37, 4.64, 35.62], [-3.66, 3.72, 33.39], [-2.37, 4.63, 31.15], [-3.65, 3.71, 28.9], [-2.43, 4.69, 26.68], [-6.23, 4.64, 37.77], [-4.95, 0.08, 35.62], [-6.24, 4.63, 33.39], [-4.95, 0.08, 31.15], [-6.23, 4.62, 28.94], [-4.99, 0.03, 26.74], [-1.08, 0.08, 37.77], [-7.52, 0.99, 35.62], [-1.09, 0.08, 33.39], [-7.53, 0.99, 31.16], [-1.08, 0.08, 28.89], [-7.47, 1.05, 26.83]], "relaxed_positions_A": [[-1.94, 2.33, 7.64], [-3.87, 1.22, 7.03], [-3.86, 0.0, 9.05], [-1.93, 4.1, 9.15], [-1.93, 2.72, 11.08], [-3.86, 1.34, 11.04], [-3.86, 0.0, 12.99], [-1.93, 4.1, 12.99], [-1.93, 2.73, 14.92], [-3.86, 1.37, 14.92], [-3.86, 0.0, 16.85], [-1.93, 4.1, 16.85], [-1.93, 2.73, 18.79], [-3.86, 1.37, 18.79], [-3.9, 5.43, 20.69], [-1.92, 4.14, 20.7], [-1.87, 2.69, 22.54], [-3.89, 1.47, 22.5], [-3.79, 0.87, 24.71], [-1.57, 3.36, 24.79], [-5.8, 2.33, 7.64], [-0.0, 1.22, 7.03], [-0.0, 0.0, 9.05], [-5.8, 4.1, 9.15], [-5.79, 2.72, 11.08], [-7.73, 1.34, 11.04], [0.0, 0.0, 12.99], [-5.8, 4.1, 12.99], [-5.8, 2.73, 14.92], [0.0, 1.37, 14.92], [0.0, 0.0, 16.85], [-5.8, 4.1, 16.85], [-5.8, 2.73, 18.79], [0.0, 1.37, 18.79], [-7.7, 0.01, 20.72], [-5.83, 4.06, 20.75], [-5.83, 2.81, 22.79], [-7.71, 1.27, 22.71], [-0.95, 0.27, 24.67], [-5.72, 4.07, 24.82], [-3.64, 0.99, 37.78], [-2.36, 1.9, 35.62], [-3.65, 0.99, 33.39], [-2.36, 1.89, 31.15], [-3.64, 0.98, 28.94], [-2.33, 1.93, 26.65], [-6.22, 1.9, 37.78], [-4.93, 2.81, 35.62], [-6.22, 1.9, 33.39], [-4.94, 2.81, 31.16], [-6.22, 1.92, 28.93], [-4.94, 2.69, 26.68], [-1.07, 2.81, 37.78], [-7.51, 3.72, 35.62], [-1.07, 2.81, 33.39], [-7.52, 3.72, 31.15], [-1.08, 2.83, 28.91], [-7.52, 3.75, 26.55], [-3.64, 3.72, 37.78], [-2.36, 4.63, 35.62], [-3.65, 3.72, 33.39], [-2.36, 4.62, 31.15], [-3.64, 3.71, 28.91], [-2.41, 4.68, 26.71], [-6.22, 4.63, 37.78], [-4.93, 0.08, 35.62], [-6.22, 4.63, 33.39], [-4.94, 0.08, 31.15], [-6.22, 4.62, 28.93], [-4.98, 0.0, 26.73], [-1.07, 0.08, 37.78], [-7.51, 0.99, 35.62], [-1.07, 0.08, 33.39], [-7.52, 0.99, 31.16], [-1.07, 0.07, 28.9], [-7.45, 1.05, 26.81]], "largest_force_eV_per_A": 0.03}, "notes_on_the_results": {"known_limit": "Against measurements of liquid metals on crystals with a gap, this method's works of separation did worse than predicting no change. They are those of ideal, clean faces, and can be many times the measured ones, above all on diamond, SiC and nitrides. Our DFT code often warns that a k-mesh, which is shifted off Γ, lacks the crystal's symmetry. For 107 bulk crystals with that warning, the HSE06 gaps were within 0.1 eV of VASP's. Its effect on the slabs is untested. "}, "run_times": ["structure search with the learned potential PET-MAD and D3 (76 atoms): 103 s on 16 vCPUs (AMD EPYC).", "r²SCAN+rVV10 potentials and edges of a bulk crystal in our DFT code (2 atoms): 12 s on 16 vCPUs (AMD EPYC).", "HSE06 band edges of a bulk crystal in our DFT code (2 atoms): 4 s on 16 vCPUs (AMD EPYC).", "r²SCAN+rVV10 relaxation of a slab in our DFT code, 3 runs (36 to 76 atoms): 36 to 117 s each on 16 vCPUs (AMD EPYC).", "r²SCAN+rVV10 single point of a slab in our DFT code, 3 runs (36 to 76 atoms): 17 to 87 s each on 16 vCPUs (AMD EPYC)."]}